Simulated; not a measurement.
{"formula": "MnAs2Se4", "space_group": "C2/m", "property": "magnetic ground state among collinear orders", "method": {"name": "r²SCAN+rVV10", "program": "dft", "known_error": "On insulators without a U in our tests, it told rightly whether a magnet has a net moment or is an antiferromagnet in 124 of 135, missed measured ordered moments by 0.4 μB on average, and gave an order to 9 of 22 that really have none. Its competing phases and elements may have used any of our builds. Put on one zero, their energies agreed within 0.13 meV per atom in nine of ten, but about one magnetic run in fifty ended in another state."}, "notes": ["The moments are spins alone, and a site's is that within a sphere whose radius is about 0.4 of its atom's shortest bond.", "A label such as Mn1 counts that element's sites, in the structure's order.", "Without a U, the gap in r²SCAN+rVV10 of a compound with moments on an open d shell can be several times too narrow."], "caution": "Some of these results are doubtful; see the notes after them.", "structure": {"cell": {"a": 13.154, "b": 3.76, "c": 14.923, "beta": 115.92}, "sites": [["Mn", "2a", 0, 0, 0], ["Mn", "2d", 0, 0.5, 0.5], ["As", "4i", 0.1418, 0, 0.3822], ["As", "4i", 0.2386, 0, 0.8751], ["Se", "4i", 0.1598, 0, 0.5516], ["Se", "4i", 0.1706, 0, 0.1799], ["Se", "4i", 0.3831, 0, 0.0449], ["Se", "4i", 0.497, 0, 0.3188]], "relaxed_in": "r²SCAN+rVV10", "starting_structure": "a guess, made by putting other elements into another crystal's structure, and relaxing or resizing it with learned potentials"}, "values": {"magnetic_order": "antiferromagnetic", "kind_of_order_is_decided_in_this_method": true, "net_moment_μB_per_formula_unit": 0.0, "site_moments_μB": {"Mn1": [4.31, -4.31], "Mn2": [4.33, -4.33]}, "list_of_orders": [{"order": "the ground state's order (spins opposed in none of the Mn1–Mn1 pairs at 3.76 Å, none of the Mn2–Mn2 pairs at 3.76 Å, all of the Mn1–Mn1 pairs at 6.84 Å and all of the Mn1–Mn2 pairs at 7.49 Å)", "energy_meV_per_magnetic_atom": -17.4}, {"order": "spins opposed in none of the Mn1–Mn1 pairs at 3.76 Å, none of the Mn2–Mn2 pairs at 3.76 Å, all of the Mn1–Mn1 pairs at 6.84 Å and none of the Mn1–Mn2 pairs at 7.49 Å", "energy_meV_per_magnetic_atom": -15.9}, {"order": "spins opposed in none of the Mn1–Mn1 pairs at 3.76 Å, none of the Mn2–Mn2 pairs at 3.76 Å, all of the Mn1–Mn1 pairs at 6.84 Å and half of the Mn1–Mn2 pairs at 7.49 Å", "energy_meV_per_magnetic_atom": -15.0}, {"order": "spins opposed in all of the Mn1–Mn1 pairs at 3.76 Å, none of the Mn2–Mn2 pairs at 3.76 Å, half of the Mn1–Mn1 pairs at 6.84 Å and half of the Mn1–Mn2 pairs at 7.49 Å", "energy_meV_per_magnetic_atom": -12.1}, {"order": "parallel spins", "energy_meV_per_magnetic_atom": 0}]}, "ground_state": {"method": "r²SCAN+rVV10", "program": "dft", "energy_above_hull_meV_per_atom": 19}, "notes_on_the_results": {"notes": ["By their coarse meshes of k-points, the list's energies can be several meV off.", "Spins are parallel out to 3.76 Å, and opposed in all of the Mn1–Mn1 pairs at 6.84 Å and in all of the Mn2–Mn2 pairs at 6.84 Å. The spins form alternating (100) layers, 5.9 Å apart.", "This is the lowest state found from 12 collinear starts. The list's distances and energies, per Mn, are from rougher runs with fewer k-points, on the structure relaxed from parallel spins. With the two compared states relaxed and with the full k-points, this state lies 16.3 meV per Mn below parallel spins. The list leaves out further states, from −12.8 up.", "By our own fit to the orders' energies, the couplings compete. So a non-collinear order, which this search leaves out, may be lower."]}}